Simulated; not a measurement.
{"formula": "Y4Rh3Au", "space_group": "P4/mmm", "property": "plasma frequency and Fermi velocity", "method": {"name": "r²SCAN", "program": "The DFT code and BoltzTraP2 26.3.1", "known_error": "In our tests on 28 metals, its plasma frequencies missed the measured ones by 13% in the median and were mostly too high, most of all in the magnets Fe and FeSn, at 1.7 and 2.6 times the measured."}, "notes": ["BoltzTraP2 interpolated the bands from 2000 irreducible k-points. The sums over the Fermi surface are at 300 K, without spin–orbit coupling. The plasma frequency is Drude's, unscreened. All electrons are taken to have one mean free path λ, which isn't calculated. Correlations that make electrons heavier are left out."], "values": {"plasma_frequency_eV": 4.74, "rms_fermi_velocity_1e5_m_per_s": 5.76, "resistivity_times_mean_free_path_1e-16_ohm_m2": 13.9, "lowest_plasma_frequency_eV": 4.69, "highest_plasma_frequency_eV": 4.86, "resistivity_times_mean_free_path_along_best_axis_1e-16_ohm_m2": 13.2, "resistivity_times_mean_free_path_along_worst_axis_1e-16_ohm_m2": 15.7}, "structure": {"cell": {"a": 3.426, "c": 14.138}, "sites": [["Y", "2g", 0, 0, 0.1212], ["Y", "2g", 0, 0, 0.3628], ["Rh", "1c", 0.5, 0.5, 0], ["Rh", "2h", 0.5, 0.5, 0.244], ["Au", "1d", 0.5, 0.5, 0.5]], "relaxed_in": "r²SCAN", "starting_structure": "a guess, made by putting other elements into another crystal's structure, and relaxing or resizing it with learned potentials"}, "ground_state": {"method": "r²SCAN", "program": "dft", "energy_above_hull_meV_per_atom": 13, "magnetic_order": "none"}, "notes_on_the_results": {"notes": ["The plasma frequency is 4.69 eV in the ab plane and 4.86 along c, with a root mean square of 4.74. On their own k-mesh, these sums have 0.54 states per eV and atom at the Fermi level.", "The resistivity times λ is 13.2 × 10⁻¹⁶ Ω m² in the ab plane and 15.7 along c, with a harmonic mean of 13.9."]}, "run_times": {"this_property": ["r²SCAN single point with band energies, 2 runs (8 atoms, 256 k-points): 15 s (bands at 63 k-points) and 16 s (bands at 128 k-points) on 4 vCPUs (AMD EPYC).", "r²SCAN single point with band energies, 8 runs (8 atoms, 256 k-points): from 10 s (bands at 320 k-points) to 19 s (bands at 1,000 k-points) on 16 vCPUs (AMD EPYC), summing to 1.9 min.", "BoltzTraP2, band interpolation and Boltzmann transport, 5 runs (8 atoms, 8 bands): from 10 s (63 irreducible k-points) to 41 s (2,000 irreducible k-points) on 4 vCPUs (AMD EPYC), summing to 92 s.", "Together these used 38 vCPU-minutes."]}}